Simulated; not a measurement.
{"series": "Adsorption of SiH3(NMe2) on rutile TiO₂(110)", "what_changes": "how the surface is ended", "about": "These values are gathered from the members' own records, and the series may have further members that aren't given here. A pair of members is compared in the methods that have both. The methods disagree on it if two put it in opposite orders, each by more than any stated margin, and it's otherwise too close to tell if one is within that margin. Signs are counted likewise. A percentage is null where the mean size is within the margin. Agreement between methods doesn't show that they're right.", "quantities": [{"quantity": "adsorption energy, in eV", "methods_and_checks": ["Plane-wave PAW DFT, with one adsorbate in a periodic slab's cell. A learned potential proposed the poses, r²SCAN+rVV10 relaxed the best, and the other functionals took its lowest structure, which they relaxed again on metals and left as it was elsewhere, so another form may be lower in them. Each value is for the lowest structure found in which the adsorbate stays whole, counted from the clean slab and the free adsorbate, and is negative for binding. A member that reacted in every start, or in effect in its lowest structure, is missing. Reactions weren't searched for and no barrier was calculated, so a member with no remark on a lower product may be only metastable too. Members can also differ in their cell, as each one's coverage shows, and unlike surfaces in their slab's thickness and in how fully they're ended."], "members": [{"member": "bare rutile TiO₂(110)", "note": "0.9 per nm²; N bonded to the surface's Ti at 2.43 Å; the search also met a lower product of a reaction, at -2.16 eV in r²SCAN+rVV10; that product may have a partly filled band, so its energy may depend more than usual on the coverage; its class is unchecked against measurements; its own record has a doubt", "r²SCAN+rVV10": -1.21, "rev-vdW-DF2": -0.99, "RPBE-D3": -1.08, "HSE06-D3": -1.33, "ωB97M-V": -1.31}, {"member": "chlorinated rutile TiO₂(110), with 2.6 terminal Cl and 2.6 bridging Cl per nm²", "note": "0.9 per nm²; H bonded to the surface's Ti at 2.02 Å; the search also met a lower product of a reaction, at -1.57 eV in r²SCAN+rVV10; that product may have a partly filled band, so its energy may depend more than usual on the coverage; its class is unchecked against measurements; its own record has a doubt", "r²SCAN+rVV10": -0.95, "rev-vdW-DF2": -0.83, "RPBE-D3": -0.88, "HSE06-D3": -1.09, "ωB97M-V": -1.0}, {"member": "fluorinated rutile TiO₂(110), with 5.2 terminal F and 5.2 bridging F per nm²", "note": "0.9 per nm²; no bond to the surface; counted from a metastable form of the clean slab; the search also met a lower product of a reaction, at -3.39 eV in r²SCAN+rVV10; that product may have a partly filled band, so its energy may depend more than usual on the coverage; its class is unchecked against measurements; its own record has a doubt", "r²SCAN+rVV10": -0.72, "rev-vdW-DF2": -0.72, "RPBE-D3": -0.75, "HSE06-D3": -0.54}], "agreement": {"margin": 0.05, "all methods": {"on_each_member's_sign": {"agree": 3, "disagree": 0}, "on_each_pair's_order": {"agree": 3, "disagree": 0}}, "rev-vdW-DF2 against r²SCAN+rVV10": {"on_each_member's_sign": {"agree": 3, "disagree": 0}, "on_each_pair's_order": {"agree": 3, "disagree": 0}, "mean_difference": 0.113, "mean_absolute_difference_as_percent_of_the_mean_size": 11.8, "mean_absolute_difference_in_changes_between_members_as_percent_of_their_mean_size": 44.9}, "RPBE-D3 against r²SCAN+rVV10": {"on_each_member's_sign": {"agree": 3, "disagree": 0}, "on_each_pair's_order": {"agree": 3, "disagree": 0}, "mean_difference": 0.0567, "mean_absolute_difference_as_percent_of_the_mean_size": 8.0, "mean_absolute_difference_in_changes_between_members_as_percent_of_their_mean_size": 32.7}, "HSE06-D3 against r²SCAN+rVV10": {"on_each_member's_sign": {"agree": 3, "disagree": 0}, "on_each_pair's_order": {"agree": 3, "disagree": 0}, "mean_difference": -0.0267, "mean_absolute_difference_as_percent_of_the_mean_size": 15.3, "mean_absolute_difference_in_changes_between_members_as_percent_of_their_mean_size": 65.3}, "ωB97M-V against r²SCAN+rVV10": {"on_each_member's_sign": {"agree": 2, "disagree": 0}, "on_each_pair's_order": {"agree": 1, "disagree": 0}, "mean_difference": -0.075, "mean_absolute_difference_as_percent_of_the_mean_size": 6.9, "mean_absolute_difference_in_changes_between_members_as_percent_of_their_mean_size": 19.2}}}]}